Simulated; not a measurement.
{"series": "Adsorption of HfCl4 on the H-ended close-packed faces of group IV", "what_changes": "the crystal", "about": "These values are gathered from the members' own records, and the series may have further members that aren't given here. A pair of members is compared in the methods that have both. The methods disagree on it if two put it in opposite orders, each by more than any stated margin, and it's otherwise too close to tell if one is within that margin. Signs are counted likewise. A percentage is null where the mean size is within the margin. Agreement between methods doesn't show that they're right.", "quantities": [{"quantity": "adsorption energy, in eV", "methods_and_checks": ["Plane-wave PAW DFT, with one adsorbate in a periodic slab's cell. A learned potential proposed the poses, r²SCAN+rVV10 relaxed the best, and the other functionals took its lowest structure, which they relaxed again on metals and left as it was elsewhere, so another form may be lower in them. Each value is for the lowest structure found in which the adsorbate stays whole, counted from the clean slab and the free adsorbate, and is negative for binding. A member that reacted in every start, or in effect in its lowest structure, is missing. Reactions weren't searched for and no barrier was calculated, so a member with no remark on a lower product may be only metastable too. Members can also differ in their cell, as each one's coverage shows, and unlike surfaces in their slab's thickness and in how fully they're ended."], "members": [{"member": "diamond(111), with one H on each top C atom", "note": "1.1 per nm²; no bond to the surface; its class is unchecked against measurements", "r²SCAN+rVV10": -0.4, "rev-vdW-DF2": -0.34, "RPBE-D3": -0.39, "HSE06-D3": -0.51, "ωB97M-V": -0.48}, {"member": "4H-SiC(000-1), with one H on each top C atom", "note": "1.0 per nm²; no bond to the surface; its class is unchecked against measurements", "r²SCAN+rVV10": -0.38, "rev-vdW-DF2": -0.37, "RPBE-D3": -0.47, "HSE06-D3": -0.61, "ωB97M-V": -0.47}, {"member": "4H-SiC(0001), with one H on each top Si atom", "note": "1.0 per nm²; no bond to the surface; its class is unchecked against measurements", "r²SCAN+rVV10": -0.32, "rev-vdW-DF2": -0.31, "RPBE-D3": -0.37, "HSE06-D3": -0.53, "ωB97M-V": -0.41}, {"member": "Si(111), with one H on each top Si atom", "note": "0.9 per nm²; Hf partly bonded to the surface's H at 2.59 Å; its class is unchecked against measurements", "r²SCAN+rVV10": -0.35, "rev-vdW-DF2": -0.35, "RPBE-D3": -0.38, "HSE06-D3": -0.57, "ωB97M-V": -0.44}, {"member": "Ge(111), with one H on each top Ge atom", "note": "0.8 per nm²; Hf bonded to the surface's H at 2.35 Å; its class is unchecked against measurements", "r²SCAN+rVV10": -0.42, "rev-vdW-DF2": -0.37, "RPBE-D3": -0.44, "HSE06-D3": -0.65, "ωB97M-V": -0.48}], "agreement": {"margin": 0.05, "all methods": {"on_each_member's_sign": {"agree": 5, "disagree": 0}, "on_each_pair's_order": {"agree": 2, "disagree": 0, "too_close_to_tell": 8}}, "rev-vdW-DF2 against r²SCAN+rVV10": {"on_each_member's_sign": {"agree": 5, "disagree": 0}, "on_each_pair's_order": {"agree": 2, "disagree": 0, "too_close_to_tell": 8}, "mean_difference": 0.026, "mean_absolute_difference_as_percent_of_the_mean_size": 7.0, "mean_absolute_difference_in_changes_between_members_as_percent_of_their_mean_size": null}, "RPBE-D3 against r²SCAN+rVV10": {"on_each_member's_sign": {"agree": 5, "disagree": 0}, "on_each_pair's_order": {"agree": 3, "disagree": 0, "too_close_to_tell": 7}, "mean_difference": -0.036, "mean_absolute_difference_as_percent_of_the_mean_size": 10.7, "mean_absolute_difference_in_changes_between_members_as_percent_of_their_mean_size": null}, "HSE06-D3 against r²SCAN+rVV10": {"on_each_member's_sign": {"agree": 5, "disagree": 0}, "on_each_pair's_order": {"agree": 3, "disagree": 0, "too_close_to_tell": 7}, "mean_difference": -0.2, "mean_absolute_difference_as_percent_of_the_mean_size": 53.5, "mean_absolute_difference_in_changes_between_members_as_percent_of_their_mean_size": null}, "ωB97M-V against r²SCAN+rVV10": {"on_each_member's_sign": {"agree": 5, "disagree": 0}, "on_each_pair's_order": {"agree": 3, "disagree": 0, "too_close_to_tell": 7}, "mean_difference": -0.082, "mean_absolute_difference_as_percent_of_the_mean_size": 21.9, "mean_absolute_difference_in_changes_between_members_as_percent_of_their_mean_size": null}}}]}